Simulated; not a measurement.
{"formula": "Sb4S3", "space_group": "R-3m", "property": "plasma frequency and Fermi velocity", "method": {"name": "r²SCAN+rVV10", "program": "The DFT code and BoltzTraP2 26.3.1", "known_error": "In our tests on 28 metals, its plasma frequencies missed the measured ones by 13% in the median and were mostly too high, most of all in the magnets Fe and FeSn, at 1.7 and 2.6 times the measured."}, "notes": ["BoltzTraP2 interpolated the bands from 4070 irreducible k-points. The sums over the Fermi surface are at 300 K, without spin–orbit coupling. The plasma frequency is Drude's, unscreened. All electrons are taken to have one mean free path λ, which isn't calculated. Correlations that make electrons heavier are left out."], "caution": "Some of these results are doubtful; see the notes after them.", "structure": {"cell": {"a": 4.022, "c": 79.321}, "sites": [["Sb", "6c", 0, 0, 0.0342], ["Sb", "6c", 0, 0, 0.1834], ["Sb", "6c", 0, 0, 0.2554], ["Sb", "6c", 0, 0, 0.4627], ["S", "6c", 0, 0, 0.0954], ["S", "6c", 0, 0, 0.3161], ["S", "6c", 0, 0, 0.3898]], "relaxed_in": "r²SCAN+rVV10", "starting_structure": "a guess, made by putting other elements into another crystal's structure, and relaxing or resizing it with learned potentials"}, "values": {"plasma_frequency_eV": 1.18, "rms_fermi_velocity_1e5_m_per_s": 3.92, "resistivity_times_mean_free_path_1e-16_ohm_m2": 145, "lowest_plasma_frequency_eV": 0.37, "highest_plasma_frequency_eV": 1.42, "resistivity_times_mean_free_path_along_best_axis_1e-16_ohm_m2": 101, "resistivity_times_mean_free_path_along_worst_axis_1e-16_ohm_m2": null}, "ground_state": {"method": "r²SCAN+rVV10", "program": "dft", "energy_above_hull_meV_per_atom": 77, "magnetic_order": "none"}, "notes_on_the_results": {"notes": ["The plasma frequency is 1.42 eV in the ab plane and 0.37 along c, with a root mean square of 1.18.", "The resistivity times λ is 101 × 10⁻¹⁶ Ω m² in the ab plane and 1100 along c, with a harmonic mean of 145. A product of over 999 isn't given as a value, since it is only rough, and the k-mesh's noise can make it far too low.", "In this method it has few carriers, whose number rests on a slight overlap of the bands, so these figures are only rough.", "The remaining notes are on the crystal's structure and ground state.", "Learned potentials relaxed some other structures of this formula and put them higher, and DFT didn't calculate them, so one may still be lower."]}, "run_times": {"this_property": ["r²SCAN+rVV10 single point with band energies, 13 runs (14 atoms, 169 k-points): from 8 s (bands at 30 k-points) to 2.1 min (bands at 1,357 k-points) on 16 vCPUs (AMD EPYC), summing to 10 min.", "BoltzTraP2, band interpolation and Boltzmann transport, 5 runs (14 atoms, 4 bands): from 1 s (30 irreducible k-points) to 9 s (1,250 irreducible k-points) on 4 vCPUs (AMD EPYC), summing to 17 s.", "BoltzTraP2, band interpolation and Boltzmann transport (14 atoms, 4 bands, 4,070 irreducible k-points): 70 s on 32 vCPUs (AMD EPYC).", "Together these used 3.4 vCPU-hours."]}}